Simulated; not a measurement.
{"formula": "Ca3Pt4Sn4", "space_group": "I-43m", "property": "orbital make-up of the electronic states", "method": {"name": "r²SCAN, with Löwdin's projections of the states", "program": "our DFT code", "known_error": "In our tests on 61 crystals, our DFT code and VASP agreed within 0.05 eV on a centre and 1 point on a share nine times in ten, but another choice of orbitals often changes a share by 10 to 60% of itself, and typically moves a centre by 0.1 eV, or by 0.3 for an early metal's d and 0.7 for a metal's p."}, "notes": ["Our DFT code projects the states on free atoms' orbitals, made orthogonal by Löwdin's method, and our own script averages over energy, so counts and shares are approximate.", "A shell's centre is the mean energy of the middle 80% of its filled states, over all its element's atoms, and its marks are the means around their 10% and 90% points. Its count includes its share of the bonds, so a formally empty shell has one too.", "Energies are from the Fermi level, and states are counted down to −12 eV, or −17 for Sn 5s and Sn 5p. A shell may have gaps between its marks, so its centre is a mean and needn't be a level. Weight in a distant band can pull a mark far out, and the centre too.", "Densities of states are of both spins, and are converged to about 5%, except beside narrow peaks and in dips. Those at the Fermi level are averaged over about 0.1 eV, so beside a steep edge they take in its tail.", "The rest of the states lies in shells that aren't named, such as most elements' outer s, or in no orbital, as between the atoms. Most metals' empty p shells aren't projected on, so their neighbours' counts and shares take in part of that weight.", "The empty d shell of Ca is projected on for the shares, and not for the counts.", "The d shell of Ca is wide enough to take in part of the neighbours' states, so its weight at the Fermi level can be too high.", "These states are calculated without spin–orbit coupling, which would split Pt 5d and Sn 5p."], "values": {"filled_shells": {"Pt 5d": {"electrons_per_atom": 9.2, "centre_eV": -3.66, "lower_mark_eV": -5.2, "upper_mark_eV": -2.1}, "Sn 5s": {"electrons_per_atom": 1.6, "centre_eV": -8.02, "lower_mark_eV": -9.7, "upper_mark_eV": -2.6}, "Sn 5p": {"electrons_per_atom": 3.2, "centre_eV": -3.26, "lower_mark_eV": -5.6, "upper_mark_eV": -0.5}}, "states_at_the_fermi_level_per_eV_per_atom": 0.49, "mean_states_per_eV_per_atom_in_ranges_from_the_fermi_level": {"−1.5 to 0 eV": 0.41, "−0.3 to 0 eV": 0.47, "0 to 0.3 eV": 0.38, "0 to 1.5 eV": 0.38}, "shares_at_the_fermi_level_percent": {"Sn 5p": 40, "Pt 5d": 26, "Ca 3d": 25, "Sn 5s": 2, "the rest": 7}, "states_at_the_fermi_level_per_eV_per_atom_of_its_element": {"Ca 3d": 0.45, "Pt 5d": 0.34, "Sn 5s": 0.029, "Sn 5p": 0.53}}, "structure": {"cell": {"a": 8.145}, "sites": [["Ca", "6b", 0, 0.5, 0.5], ["Pt", "8c", 0.1418, 0.1418, 0.1418], ["Sn", "8c", 0.3191, 0.3191, 0.3191]], "relaxed_in": "r²SCAN", "starting_structure": "a guess, made by putting other elements into a known structure and scaling its cell"}, "ground_state": {"method": "r²SCAN", "program": "our DFT code", "energy_above_hull_meV_per_atom": 193, "magnetic_order": "none"}, "notes_on_the_results": {"notes": ["Within 1.5 eV of the Fermi level the density of states, per eV and atom and averaged over about 0.1 eV, is highest (0.63) at the upper end of that range. Within 1.5 eV of the Fermi level it is lowest (0.21) at +0.80 eV."]}, "run_times": {"this_property": ["Our DFT code, r²SCAN single point with density of states, 2 runs (11 atoms, 6×6×6 k-mesh, 12×12×12 k-mesh for the density of states): 39 to 52 s each on 16 vCPUs (Intel Xeon).", "Of these, the runs added for the analysis of the shells (methods run: r²SCAN) used 10 vCPU-minutes.", "Of these, the runs added for the analysis of the Fermi level (methods run: r²SCAN) used 14 vCPU-minutes.", "A calculation may also rest on runs that weren't added for it."]}}